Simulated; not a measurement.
{"formula": "Fr5NaBr6", "space_group": "C2/m", "property": "orbital make-up of the electronic states", "method": {"name": "r²SCAN+rVV10, with Löwdin's projections of the states", "program": "our DFT code", "known_error": "In our tests on 61 crystals, our DFT code and VASP agreed within 0.05 eV on a centre and 1 point on a share nine times in ten, but another choice of orbitals often changes a share by 10 to 60% of itself, and typically moves a centre by 0.1 eV, or by 0.3 for an early metal's d and 0.7 for a metal's p."}, "notes": ["Our DFT code projects the states on free atoms' orbitals, made orthogonal by Löwdin's method, and our own script averages over energy, so counts and shares are approximate.", "A shell's centre is the mean energy of the middle 80% of its filled states, over all its element's atoms, and its marks are the means around their 10% and 90% points. Its count includes its share of the bonds, so a formally empty shell has one too.", "Energies are from the valence-band top, and states are counted down to −17 eV. A shell may have gaps between its marks, so its centre is a mean and needn't be a level. Weight in a distant band can pull a mark far out, and the centre too.", "The shares of the highest filled and the lowest empty state are means over any states that are degenerate with them. Those within 0.3 eV can differ, since a flatter band nearby can outweigh that state.", "These states are calculated without spin–orbit coupling, which would split Br 4p.", "The remaining notes are on the crystal's structure and ground state.", "Nearly all the compounds of Fr from which the hull is built are copies of like elements' compounds, so a missing competing phase is likelier than usual.", "The gap of a halide in r²SCAN+rVV10 is typically 25 to 35% too narrow, by our tests.", "With spin–orbit coupling a gap in r²SCAN+rVV10 is usually too narrow, so it needn't be nearer the real one than the gap without."], "caution": "Some of these results are doubtful; see the notes after them.", "values": {"filled_shells": {"Br 4p": {"electrons_per_atom": 5.8, "centre_eV": -0.41, "lower_mark_eV": -0.9, "upper_mark_eV": -0.1}}, "shares_within_0.3_eV_of_the_valence_band_top_percent": {"Br 4p": 95, "the rest": 5}, "shares_within_0.3_eV_of_the_conduction_band_bottom_percent": {"Br 4p": 2, "the rest": 98}, "shares_of_the_highest_filled_state_percent": {"Br 4p": 94, "the rest": 6}, "shares_of_the_lowest_empty_state_percent": {"the rest": 100}}, "structure": {"cell": {"a": 8.812, "b": 15.041, "c": 8.67, "beta": 109.62}, "sites": [["Fr", "2a", 0, 0, 0], ["Fr", "4g", 0, 0.3205, 0], ["Fr", "4h", 0, 0.1625, 0.5], ["Na", "2d", 0, 0.5, 0.5], ["Br", "4i", 0.2842, 0, 0.7424], ["Br", "8j", 0.2183, 0.3531, 0.7211]], "relaxed_in": "r²SCAN+rVV10", "starting_structure": "a guess, made by putting other elements into another crystal's structure, with its cell estimated from like compounds, by learned potentials and a fit to DFT's volumes"}, "ground_state": {"method": "r²SCAN+rVV10", "program": "our DFT code", "energy_above_hull_meV_per_atom": 84, "magnetic_order": "none"}, "notes_on_the_results": {"notes": ["The rest of the states lies in shells that aren't named, such as most elements' outer s, or in no orbital, as between the atoms. At the conduction-band bottom it is so large that the named shells are a poor description. Most metals' empty p shells aren't projected on, so their neighbours' counts and shares take in part of that weight."]}, "run_times": {"this_property": ["Our DFT code, r²SCAN+rVV10 single point with density of states (12 atoms, 48 k-points, 448-point k-mesh for the density of states): 2.0 min on 16 vCPUs (Intel Xeon)."]}}